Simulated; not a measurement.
{"formula": "K2CmCl5", "space_group": "Pnma", "property": "magnetic ground state among collinear orders", "method": {"name": "r²SCAN+rVV10", "program": "dft", "known_error": "On compounds of Ce, Yb and the actinides in our tests, it told rightly whether a magnet has a net moment or is an antiferromagnet in 29 of 41, and gave moments to 30 of 43 that have no magnetic order."}, "notes": ["The moments are spins alone, and a site's is that within a sphere whose radius is about 0.4 of its atom's shortest bond.", "The values with spin–orbit coupling rest on a further run, with no atom moved and the spins started along c. All the others leave it out.", "Nearly all the compounds of Cm from which the hull is built are copies of like elements' compounds, so a missing competing phase is likelier than usual.", "The gap of a halide in r²SCAN+rVV10 is typically 25 to 35% too narrow, by our tests.", "With spin–orbit coupling a gap in r²SCAN+rVV10 is usually too narrow, so it needn't be nearer the real one than the gap without."], "caution": "Some of these results are doubtful; see the notes after them.", "values": {"magnetic_order": "antiferromagnetic", "kind_of_order_is_decided_in_this_method": true, "net_moment_μB_per_formula_unit": 0.0, "site_moments_μB": {"Cm": [6.7, -6.7]}, "with_spin_orbit": {"sizes_of_spin_moments_μB": {"Cm": 6.53}}, "without_it_on_the_same_k_points": {"sizes_of_spin_moments_μB": {"Cm": 6.7}}, "list_of_orders": [{"order": "the ground state's order (spins opposed in all of the Cm–Cm pairs at 4.50 Å and none at 6.80 Å)", "energy_meV_per_magnetic_atom": -0.8}, {"order": "spins opposed in all of the Cm–Cm pairs at 4.50 Å and half at 6.80 Å", "energy_meV_per_magnetic_atom": -0.7}, {"order": "spins opposed in all of the Cm–Cm pairs at 4.50 Å and all at 6.80 Å", "energy_meV_per_magnetic_atom": -0.7}, {"order": "spins opposed in half of the Cm–Cm pairs at 4.50 Å and none at 6.80 Å", "energy_meV_per_magnetic_atom": -0.4}, {"order": "parallel spins", "energy_meV_per_magnetic_atom": 0}]}, "structure": {"cell": {"a": 12.493, "b": 8.647, "c": 7.86}, "sites": [["K", "8d", 0.1713, 0.006, 0.0565], ["Cm", "4c", 0.0064, 0.25, 0.5783], ["Cl", "4c", 0.0068, 0.25, 0.9293], ["Cl", "4c", 0.1829, 0.25, 0.373], ["Cl", "4c", 0.2928, 0.25, 0.8376], ["Cl", "8d", 0.0767, 0.5444, 0.6688]], "relaxed_in": "r²SCAN+rVV10", "starting_structure": "a guess, made by putting other elements into another crystal's structure, with its cell estimated from like compounds, by learned potentials and a fit to DFT's volumes"}, "ground_state": {"method": "r²SCAN+rVV10", "program": "dft", "energy_above_hull_meV_per_atom": 0}, "notes_on_the_results": {"notes": ["By their coarse meshes of k-points, the list's energies can be several meV off.", "The lowest orders that were compared lie within 1 meV per magnetic atom of each other, so in this method the crystal would order only below about 10 K, if at all, unless other pairs of spins couple more strongly.", "Spins are opposed in all of the Cm–Cm pairs at 4.50 Å. The spins form alternating (010) layers, 4.3 Å apart.", "This is the lowest state found from nine collinear starts. The list's distances and energies, per Cm, are from rougher runs with fewer k-points, on the structure relaxed from parallel spins. With the full k-points, and relaxed only where that promised a gain, this state lies 0.8 meV per Cm below parallel spins. Relaxing this order promised next to no gain, so its structure is the one to which the parallel start relaxed. The list leaves out further states, from −0.4 up.", "The ground state's band edges weren't searched for again with spin–orbit coupling, so its gap with that may be too wide."]}}